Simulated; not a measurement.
{"film": "amorphous Ga–Sn oxide (Ga:Sn = 1:1)", "defect": "an oxygen vacancy", "series": "Oxygen vacancies in amorphous Ga–Sn oxide (Ga:Sn = 1:1), from site to site", "method": "Plane-wave PAW DFT in our DFT code, at the one k-point (¼, ¼, ¼) and at the film's own fixed lattice. r²SCAN found the structures, with the middle of a smooth cutoff at 330 eV in the searches and then at 540 eV. HSE06, DD-PBE0 and HISS are single points at those structures, at 510 eV. DD-PBE0 has 1/ε∞ = 0.279 of exact exchange, by the film's calculated ε∞, and HISS is a double range-separated hybrid. An even number of electrons was relaxed without spin, and then tested for a lower magnetic state in r²SCAN, but in the hybrids only at saddles with a narrow gap. \"HSE06, relaxed\" is no single point, but has each structure converged again in HSE06. At each charge DFT relaxed starting structures about the site, and for a full shell that stayed there a learned potential proposed more. The lowest form at the site was taken, which needn't be the lowest in the cell. Where hops were searched, it then settled, step by step, into any lower minimum that it reaches with its electrons kept, either over less than 0.2 eV or, if that minimum is no hop away, by a way no higher than its lowest hop. Values are for the settled form unless they say otherwise. A vacancy lies at that O site of the perfect film which is left over when all O are matched to those by the least movement, so it can move while trapped electrons stay on some of the same metals. An ionised one often settles at another site, and its main level then includes that move. Annealing, which wasn't done, would let an ionised one find lower sites and the glass close up further about it, and so raise its levels. Where no other start held two electrons, some moved metals or an O by 1 to 3 Å to make room for them, and how fast such a form arises is unknown. A hop moves an O or H by over 1.5 Å to another site, or changes what an H is bonded to. It keeps any trapped electrons at every minimum and saddle on its way, and in r²SCAN has a barrier back of at least 0.15 eV. Its barrier is r²SCAN's highest saddle over the start, with no zero-point energy or correction for images. Where it has several, those within 0.1 eV of that one were tested too, and some lower ones, as where its prefactor is large. Its rate adds the waiting time over any of them that lengthens the wait by a quarter or more in some method. An untested one may still be the slowest. A rate is along that one way, and counts no time in any minimum but the start. A hop's end may fall further. A single hop may be undone, so these aren't the activation energies of diffusion. Climbing-image nudged elastic bands (NEBs) ran towards the likeliest neighbouring minima. A saddle was sought at each hump, and any that converged was relaxed down both sides, until saddles, or NEBs with no hump, joined the two ends, or a few rounds had run. The lowest hops found are given, with each sort of end in turn. Rates are from harmonic transition-state theory with quantum modes and no thermal expansion, times Skodje and Truhlar's tunnelling factor for a parabolic barrier. A prefactor is one saddle's rate divided by exp(−barrier/kT), so it includes the zero-point energy, which the barrier leaves out. Every method's rate has r²SCAN's prefactor, in which any other mode within 15 cm⁻¹ of zero counts as 15. The modes are the whole cell's, at the lower cutoff. Structures and charges are r²SCAN's. A metal counts as bonded to O and to H within 2.35 and 2.2 Å for Ga and 2.6 and 2.35 Å for Sn. A bond to O is broken or made if it passes that by 0.15 Å on both sides. Coordinates are in Å from the O, the vacant site, the H or the middle of two H.", "film's_making": "The film is modelled by 6 cubic and periodic cells of 154 atoms, with no surface and no hydrogen of their own. They're fully oxidised (Ga at +3, Sn at +4), so no cation dopes them, and they have no carriers. A learned potential cooled each from a melt, at 30 K/ps from 1,900 to 700 K, at no pressure. Its cations began mixed at random, and cells so small can't show whether they would separate. r²SCAN relaxed the cells to zero pressure, though a cube keeps a shear stress, mostly of 1 to 2 GPa, and aged them: it put a vacancy (neutral, and +2) or a proton at each O, or a hydride beside each metal atom, relaxed, undid that and relaxed again, and kept forms that were over 0.04 eV lower with no O–O or metal–metal bond. A wider search can still find lower ones. A sputtered or ALD film isn't made so, and its structure may differ.", "known_errors": "A random sample of defects was repeated, across some tens of amorphous oxides of In or Sn with various other cations. At the same structures, 55 r²SCAN barriers differed in VASP by 0.04 eV (root mean square; 5% of their mean). Against the RPA at the same structures, 227 barriers differed by 14% of their mean in r²SCAN, 8% in HSE06, 7% in DD-PBE0 and 18% in HISS (root mean squares). On average r²SCAN's were 7% lower, and HISS's 7% higher. The following tests are of the same methods in amorphous In–Ga–Zn oxides, and not in this film. At 34 sites r²SCAN's search was repeated with twice the effort and another seed. Of their 50 lowest barriers, 37 stayed within 0.05 eV. The rest moved by a median of 24%, and three several-fold, mostly as the defect began in another form. At the full cutoff and with opposite finite differences, 12 hops' r²SCAN prefactors moved by 0.08 of a decade (root mean square; 20%), but the harmonic approximation itself wasn't tested. Converged again in cells eight times as large, in r²SCAN at the lower cutoff, 61 barriers moved by 0.10 eV (root mean square; 12% of their mean), and most where the defect rearranges the film widely. Nine more had saddles whose filled level lay over r²SCAN's conduction edge or within 0.3 eV of it, and at least four of those ionised. Even with their electrons kept at the defect, the nine fell by 25% on average (17% in HSE06 at those structures), and two by over 75%. ", "lab_check": "Nothing that this method gives for defects in this film has been checked against measurements. Against six measured amorphous oxides with Sn or Mg, HSE06's gaps were on average 31% too narrow, and HISS's and DD-PBE0's 12 and 15% off (root mean squares). What follows is of the same method in oxides of In, Ga and Zn alone. We found no measured barrier or rate that is known to be this defect's, so these values are unchecked. Models of films' anneals and transistors' drift that were built on like calculations have missed their tests against measurements.", "cell": {"atoms": "Ga28 Sn28 O98", "side_Å": 12.39, "film's_density_g/cm³": 5.95}, "site": "cell 5, site 130 (GaSn2), an O that was chosen at random, apart from its cell's others", "charges": [{"charge": "+2", "start": {"vacant_O_site_in_the_perfect_film,_which_isn't_the_chosen_one": {"its_metals_(and_how_many_O_each_has)": "Ga at 2.03 Å (6 O), Ga at 2.13 Å (5 O), Ga at 2.16 Å (5 O), Sn at 2.25 Å (7 O)", "Bader_charge_e": -1.32, "electron's_potential_energy_over_the_mean_at_O_eV": 0.45}}, "search": "29 relaxations at neighbouring places, 65 NEBs and 66 saddles", "hops": [{"hop": "the vacancy moves", "saddles_on_the_way": 1, "at_the_highest": "a rearrangement on the way", "film's_change": {"furthest_move": "O by 1.57 Å", "move_over_0.5_Å": "7 O and 1 Sn", "bonds_broken": "6 Sn–O", "bonds_made": "1 Ga–O and 3 Sn–O"}, "saddle": {"its_unstable_mode_moves_most": "O", "moving_O's_metals": "Ga at 1.84 Å (5 O), Sn at 1.95 Å (5 O)", "atoms_within_3.5_Å_of_the_moving_O_xyz": "O 0.00 0.00 0.00; Ga -1.53 -1.01 -0.10; Sn 1.89 -0.22 -0.41; O -2.05 0.63 -1.25; Sn -0.27 1.08 -2.42; O -0.62 -2.41 1.08; O 1.76 0.98 -1.99; O 2.13 -1.37 1.28; O -2.78 -0.29 1.10; Sn 0.60 -1.68 2.43; O 2.11 -1.88 -1.47; O 0.07 2.87 -1.46; Sn -2.73 1.69 0.62; O 3.16 0.87 0.61; O 0.11 -0.67 -3.29", "imaginary_wavenumber_cm⁻¹": 128}, "end": {"metals_about_the_emptied_site": "GaSn2"}, "end_over_the_start_eV": {"r²SCAN": -0.19, "HSE06": -0.24, "DD-PBE0": -0.28, "HISS": -0.43, "HSE06, relaxed": -0.26}, "barrier_eV": {"r²SCAN": 0.46, "HSE06": 0.43, "DD-PBE0": 0.41, "HISS": 0.35, "HSE06, relaxed": 0.43}, "barrier's_range_across_methods": {"eV": 0.11, "percent_of_their_mean": 27}, "zero-point_change_eV": 0.0, "rates": {"100 °C": {"prefactor_THz": 3.7, "log10_of_the_rate_per_second": {"r²SCAN": 6.4, "HSE06": 6.8, "DD-PBE0": 7.0, "HISS": 7.9, "HSE06, relaxed": 6.8}, "range_in_decades": 1.5}, "250 °C": {"prefactor_THz": 4.0, "log10_of_the_rate_per_second": {"r²SCAN": 8.2, "HSE06": 8.5, "DD-PBE0": 8.6, "HISS": 9.3, "HSE06, relaxed": 8.5}, "range_in_decades": 1.1}, "400 °C": {"prefactor_THz": 4.2, "log10_of_the_rate_per_second": {"r²SCAN": 9.2, "HSE06": 9.4, "DD-PBE0": 9.5, "HISS": 10.0, "HSE06, relaxed": 9.4}, "range_in_decades": 0.8}}}, {"hop": "the vacancy moves", "saddles_on_the_way": 2, "film's_change": {"furthest_move": "O by 2.50 Å", "move_over_0.5_Å": "8 O, 1 Sn and 1 Ga", "bonds_broken": "1 Ga–O and 4 Sn–O", "bonds_made": "4 Ga–O and 1 Sn–O"}, "saddle": {"its_unstable_mode_moves_most": "O", "moving_O's_metals": "Sn at 1.90 Å (5 O), Sn at 1.98 Å (6 O)", "atoms_within_3.5_Å_of_the_moving_O_xyz": "O 0.00 0.00 0.00; Sn 1.89 -0.17 0.15; Sn -1.81 -0.20 0.78; O -2.04 1.11 -0.89; O -1.71 -1.71 -1.18; O 1.41 -1.15 2.01; Ga -0.07 -2.84 -0.66; O 1.31 -1.99 -1.79; Ga -1.97 -0.16 -2.26; O 2.49 0.85 -1.60; O -0.56 3.11 0.18; O -1.57 -1.33 2.43; O -0.39 -0.03 -3.16; O -2.35 1.55 1.63; Ga -1.15 2.66 -1.65; Sn -0.57 2.54 2.11; O -0.01 1.06 3.22", "imaginary_wavenumber_cm⁻¹": 118}, "end": {"metals_about_the_emptied_site": "Sn3"}, "end_over_the_start_eV": {"r²SCAN": 0.28, "HSE06": 0.29, "DD-PBE0": 0.3, "HISS": 0.38, "HSE06, relaxed": 0.29}, "barrier_eV": {"r²SCAN": 0.77, "HSE06": 0.71, "DD-PBE0": 0.71, "HISS": 0.77, "HSE06, relaxed": 0.71}, "barrier's_range_across_methods": {"eV": 0.06, "percent_of_their_mean": 8}, "zero-point_change_eV": -0.02, "other_saddles_that_slow_it": [{"over_r²SCAN's_highest_eV": {"r²SCAN": -0.08, "HSE06": -0.06, "DD-PBE0": -0.06, "HISS": -0.04}, "imaginary_wavenumber_cm⁻¹": 104, "zero-point_change_eV": 0.0, "prefactor_THz": {"100 °C": 2.8, "250 °C": 2.8, "400 °C": 2.8}}], "rates": {"100 °C": {"prefactor_THz": 5.9, "log10_of_the_rate_per_second": {"r²SCAN": 2.4, "HSE06": 3.1, "DD-PBE0": 3.0, "HISS": 2.2, "HSE06, relaxed": 3.1}, "range_in_decades": 0.9}, "250 °C": {"prefactor_THz": 5.6, "log10_of_the_rate_per_second": {"r²SCAN": 5.2, "HSE06": 5.7, "DD-PBE0": 5.7, "HISS": 5.1, "HSE06, relaxed": 5.8}, "range_in_decades": 0.7}, "400 °C": {"prefactor_THz": 5.5, "log10_of_the_rate_per_second": {"r²SCAN": 6.8, "HSE06": 7.2, "DD-PBE0": 7.2, "HISS": 6.7, "HSE06, relaxed": 7.2}, "range_in_decades": 0.5}}, "notes": ["Its rates count the other saddle given too, while the barrier and the prefactor beside them are those of r²SCAN's highest alone. A height over it is from single points at both saddles, as the search left them, with spin tested only at a narrow gap. Relaxed HSE06 takes HSE06's."]}, {"hop": "the vacancy moves", "saddles_on_the_way": 2, "film's_change": {"furthest_move": "O by 2.75 Å", "move_over_0.5_Å": "5 O, 1 Sn and 2 Ga", "bonds_broken": "2 Ga–O and 3 Sn–O", "bonds_made": "6 Ga–O and 3 Sn–O"}, "saddle": {"its_unstable_mode_moves_most": "O", "moving_O's_metals": "Sn at 1.99 Å (6 O), Sn at 2.06 Å (6 O)", "atoms_within_3.5_Å_of_the_moving_O_xyz": "O 0.00 0.00 0.00; Sn -1.11 -1.33 0.99; Sn 0.70 1.24 -1.49; O -1.00 2.15 -1.03; Ga 0.06 1.28 2.27; O -0.35 -0.43 2.70; O 2.35 0.13 -1.55; O -2.71 0.00 0.78; O 0.57 -2.39 -1.43; Ga -1.08 -1.54 -2.15; O -2.06 -2.25 -0.63; O 1.99 2.40 -0.36; Sn -2.84 1.17 -0.86; O -1.17 2.44 1.84; O 0.21 -0.52 -3.26; O 2.93 0.19 1.56; O -0.26 -3.10 1.40", "imaginary_wavenumber_cm⁻¹": 174}, "end": {"metals_about_the_emptied_site": "GaSn2"}, "end_over_the_start_eV": {"r²SCAN": -0.73, "HSE06": -0.73, "DD-PBE0": -0.74, "HISS": -0.71, "HSE06, relaxed": -0.73}, "barrier_eV": {"r²SCAN": 0.81, "HSE06": 0.85, "DD-PBE0": 0.87, "HISS": 1.01, "HSE06, relaxed": 0.85}, "barrier's_range_across_methods": {"eV": 0.2, "percent_of_their_mean": 23}, "zero-point_change_eV": -0.05, "rates": {"100 °C": {"prefactor_THz": 21.0, "log10_of_the_rate_per_second": {"r²SCAN": 2.4, "HSE06": 1.9, "DD-PBE0": 1.6, "HISS": -0.3, "HSE06, relaxed": 1.9}, "range_in_decades": 2.7}, "250 °C": {"prefactor_THz": 17.0, "log10_of_the_rate_per_second": {"r²SCAN": 5.5, "HSE06": 5.1, "DD-PBE0": 4.9, "HISS": 3.5, "HSE06, relaxed": 5.0}, "range_in_decades": 1.9}, "400 °C": {"prefactor_THz": 16.0, "log10_of_the_rate_per_second": {"r²SCAN": 7.1, "HSE06": 6.9, "DD-PBE0": 6.7, "HISS": 5.6, "HSE06, relaxed": 6.8}, "range_in_decades": 1.5}}}]}, {"charge": "0", "start": {"vacant_O_site_in_the_perfect_film": {"its_metals_(and_how_many_O_each_has)": "Ga at 1.97 Å (5 O), Sn at 2.06 Å (6 O), Sn at 2.07 Å (6 O)", "Bader_charge_e": -1.31, "electron's_potential_energy_over_the_mean_at_O_eV": -0.32}, "trapped_electrons": {"of_the_highest_filled_level": "Sn with 5 O has 24% (and gains 0.80 e), Sn with 5 O has 12% (and gains 0.43 e)", "closest_of_those_metals": "Sn–Sn at 3.45 Å, against 3.83 in the perfect film"}}, "search": "15 relaxations at neighbouring places, 17 NEBs and 20 saddles", "ionising": "It can give electrons to the conduction band. In r²SCAN the lowest such way found has its top 0.34 eV over the start. That is only an upper bound, and has no rate, since the band lies well over its true edge at this k-point. That way is lower than any hop that was found at this charge, so in r²SCAN it would probably ionise first.", "hops": [{"hop": "the vacancy moves", "saddles_on_the_way": 2, "film's_change": {"furthest_move": "O by 2.49 Å", "move_over_0.5_Å": "8 O, 2 Sn and 3 Ga", "bonds_broken": "3 Ga–O and 4 Sn–O", "bonds_made": "3 Ga–O and 4 Sn–O"}, "saddle": {"its_unstable_mode_moves_most": "O", "moving_O's_metals": "Ga at 1.87 Å (5 O), Sn at 1.91 Å (6 O), Sn at 2.59 Å (7 O)", "atoms_within_3.5_Å_of_the_moving_O_xyz": "O 0.00 0.00 0.00; Ga -1.84 0.04 -0.35; Sn 1.83 -0.34 -0.43; O -1.62 1.79 0.14; Sn 0.26 2.49 0.66; O 2.06 1.53 0.53; O 1.84 -1.40 1.51; O -1.89 -1.46 -1.40; O -2.39 -0.86 1.35; O -0.07 1.62 2.53; O 2.08 -2.03 -1.48; Ga 0.50 -2.51 2.06; Sn -1.38 0.10 2.99; Ga -2.00 -2.83 -0.22", "imaginary_wavenumber_cm⁻¹": 84}, "end": {"trapped_electrons": {"of_the_highest_filled_level": "Sn with 3 O has 23% (and gains 0.88 e), Ga with 5 O has 7% (and gains 0.18 e)", "closest_of_those_metals": "Sn–Ga at 2.53 Å, against 3.27 in the perfect film"}, "metals_about_the_emptied_site": "GaSn2"}, "end_over_the_start_eV": {"r²SCAN": -2.09, "HSE06": -2.29, "DD-PBE0": -2.37, "HISS": -2.69, "HSE06, relaxed": -2.24}, "barrier_eV": {"r²SCAN": 0.79, "HSE06": 0.73, "DD-PBE0": 0.71, "HISS": 0.63, "HSE06, relaxed": 0.73}, "barrier's_range_across_methods": {"eV": 0.16, "percent_of_their_mean": 22}, "zero-point_change_eV": 0.0, "other_saddles_that_slow_it": [{"over_r²SCAN's_highest_eV": {"r²SCAN": -0.13, "HSE06": -0.09, "DD-PBE0": -0.08, "HISS": -0.03}, "imaginary_wavenumber_cm⁻¹": 145, "zero-point_change_eV": 0.0, "prefactor_THz": {"100 °C": 2.3, "250 °C": 2.5, "400 °C": 2.5}}], "rates": {"100 °C": {"prefactor_THz": 2.3, "log10_of_the_rate_per_second": {"HSE06": 2.5, "DD-PBE0": 2.7, "HISS": 3.6, "HSE06, relaxed": 2.5}, "range_in_decades": 1.1}, "250 °C": {"prefactor_THz": 2.6, "log10_of_the_rate_per_second": {"HSE06": 5.4, "DD-PBE0": 5.5, "HISS": 6.1, "HSE06, relaxed": 5.3}, "range_in_decades": 0.8}, "400 °C": {"prefactor_THz": 2.8, "log10_of_the_rate_per_second": {"HSE06": 6.9, "DD-PBE0": 7.0, "HISS": 7.5, "HSE06, relaxed": 6.9}, "range_in_decades": 0.6}}, "notes": ["At the saddle, in r²SCAN, the highest filled level lies over the conduction edge or within 0.3 eV of it, so in a larger cell the band may take its electrons.", "Its rates count the other saddle given too, while the barrier and the prefactor beside them are those of r²SCAN's highest alone. A height over it is from single points at both saddles, as the search left them, with spin tested only at a narrow gap. Relaxed HSE06 takes HSE06's."]}], "notes": ["The search went on past any minimum in which its electrons stayed on the same two metals, or in the same lone pair of a Sn, Sb or Ge, and counted that as its own site."]}], "note_on_the_runs": "A run of rough relaxations has up to four, with the time of all and the steps of the longest.", "run_times": ["rough r²SCAN relaxations of a search, in our DFT code, 16 runs (153 atoms): 129 to 1,656 s each on 4 vCPUs (AMD EPYC, Intel Xeon).", "rough r²SCAN bands, with their saddles and descents, in our DFT code, 82 runs (153 atoms): 124 to 5,510 s each on 4 vCPUs (AMD EPYC, Intel Xeon).", "r²SCAN saddle search and single point, in our DFT code, 5 runs (153 atoms): 197 to 288 s each on 8 vCPUs (AMD EPYC).", "single points in HSE06, DD-PBE0, HISS, with the search for lower states, in our DFT code, 7 runs (153 atoms): 522 to 2,228 s each on 16 vCPUs (AMD EPYC, Intel Xeon).", "HSE06 saddle search and single point, in our DFT code, 4 runs (153 atoms): 507 to 1,287 s each on 16 vCPUs (AMD EPYC, Intel Xeon).", "r²SCAN relaxation and single point, in our DFT code, 4 runs (153 atoms): 139 to 157 s each on 8 vCPUs (AMD EPYC).", "HSE06 relaxation and single point, in our DFT code, 4 runs (153 atoms): 302 to 1,623 s each on 16 vCPUs (AMD EPYC, Intel Xeon).", "the whole cell's rough r²SCAN force constants, by finite differences, in our DFT code, 8 runs (153 atoms): 134 to 185 s each on one H100.", "single points in HSE06, DD-PBE0, HISS, with the search for lower states, in our DFT code (153 atoms): 1,748 s on 32 vCPUs (Intel Xeon).", "single points in r²SCAN, HSE06, DD-PBE0, HISS, with the search for lower states, in our DFT code, 6 runs (153 atoms): 36 to 98 s each on one H100."]}